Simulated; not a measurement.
{"material": "Fm-3m MgO(100) on Pnnm FeSe₂(101)", "family": "junctions of semiconductors and insulators", "design": {"substrate": "FeSe2", "film": "MgO", "fit": 1}, "method": "One abrupt interface between two stoichiometric slabs in vacuum, at 0 K, with the film strained to the substrate. Indices are on the axes of each space group's standard setting. Each crystal was relaxed beforehand in r²SCAN+rVV10 in VASP. The learned potential PET-MAD ranked its faces and endings, and with D3 chose the arrangement, and but for magnetic metals and some other magnets set the film's thinning and inner displacements and each slab's far face, which DFT holds as they are. r²SCAN+rVV10 in our DFT code (PAW, 480 eV, dipole correction) relaxed up to 6 Å on each side of the interface, and the same atoms of each slab alone, for up to three pairs of endings. The values are those of the pair with the highest work of separation less the cost of its two cuts, which is the potential's less what the bare slabs gain in DFT. Band edges are those of the unstrained bulk crystals in HSE06, plus any spin–orbit shift, lined up by the atoms' potentials in each slab's middle, and followed to the interface along any field there. The spin–orbit shifts of FeSe₂ are from r²SCAN in VASP.", "check_against_measurements": {"summary": "The valence offsets were compared with published measurements on 103 pairs, whatever face was measured, and the conduction offsets on 40, many of them derived from measured gaps. They were 0.91 and 0.93 eV off (root mean square). Half of the valence offsets were within 0.38 eV, but 19 missed by over 1 eV, and the worst by 3.9 eV. Sorted afterwards, those with a face that is said to be made neutral by a partly filled plane, or with a warning of a field, did no better than predicting no change, and those with a gap of over 6 eV were about 1.2 eV off. The work and the dipole are unchecked. About a fifth of the library was added after this comparison: most of its magnets, ordered alloys and semimetals, every crystal of over 24 atoms, and those with Pr, Nd or a noble gas.", "properties": {"valence offset": {"bar": "missed, with a mean error in a change of 0.92 eV, against a bar of 0.35 and 1.76 for predicting no change", "least_change_taken_as_resolved": "0.95 eV"}, "conduction offset": {"bar": "missed, with a mean error in a change of 0.70 eV, against a bar of 0.35 and 1.42 for predicting no change", "least_change_taken_as_resolved": "0.95 eV"}}}, "known_limit": "Our DFT code often warns that a k-mesh, which is shifted off Γ, lacks the crystal's symmetry. For 107 bulk crystals with that warning, the HSE06 gaps were within 0.1 eV of VASP's. Its effect on the slabs is untested.", "warnings": ["Nothing tests how far the two crystals would react in time, or whether this interface could be grown. Other faces, endings or oxygen contents can give very different values."], "caution": "Some of these results are doubtful; see the notes after them.", "substrate": {"formula": "FeSe2", "space_group": "Pnnm", "lattice_lengths_A": [4.77, 5.745, 3.572], "face": "(101)", "cells_in_the_ending": 1, "outer_planes_before_relaxing": "Se₂, Fe₂ at 0.6 Å, Se₂ at 1.2 Å, Se₂ at 2.9 Å", "on_the_relaxed_bare_face": "each element's outermost atom lies at a depth of 0.0 Å for Se and 0.7 Å for Fe", "hse06_gap_eV": 1.55, "r2scan_rvv10_gap_without_spin_orbit_coupling_eV": 0.79, "spin_orbit_coupling_included": true, "bare_ionisation_energy_eV": 5.48, "bare_electron_affinity_eV": 3.92}, "film": {"formula": "MgO", "space_group": "Fm-3m", "lattice_lengths_A": [4.185, 4.185, 4.185], "face": "(100)", "cells_in_the_ending": 1, "outer_planes_before_relaxing": "MgO, MgO at 2.1 Å", "on_the_relaxed_bare_face": "each element's outermost atom lies at a depth of 0.0 Å for O and 0.0 Å for Mg", "note": "The lattice lengths are the unstrained crystal's, and the bare levels the strained film's.", "hse06_gap_eV": 6.69, "r2scan_rvv10_gap_without_spin_orbit_coupling_eV": 5.78, "spin_orbit_coupling_included": false, "bare_ionisation_energy_eV": 6.26, "bare_electron_affinity_eV": -0.44}, "fit": "4 cells of MgO(100) on 1 of FeSe₂(101), with [01-1] along [010], in 34.2 Å² and 120 atoms; the film is strained by +0.7% and −2.9% in the plane and +0.8% along its normal", "values": {"valence_offset_eV": -0.97, "conduction_offset_eV": 4.17, "work_of_separation_J_per_m2": 0.44, "shortest_distance_across_A": 2.98, "interface_dipole_eV": -0.19, "alignment": "straddling (type I), with the lower conduction edge in FeSe₂ and the higher valence edge in FeSe₂"}, "standard_errors": {}, "definitions": {"valence_offset_eV": "The film's valence edge less the substrate's.", "conduction_offset_eV": "The film's conduction edge less the substrate's.", "work_of_separation_J_per_m2": "The energy to part the interface into two relaxed slabs, with the film still strained.", "shortest_distance_across_A": "The shortest distance between an atom of the substrate and one of the film.", "interface_dipole_eV": "How far joining raises the film's levels against the substrate's, from where a common vacuum level puts them."}, "search": ["the learned potential PET-MAD, with D3's dispersion, relaxed 32 placings, and has a work of separation of 0.80 J/m² for this one", "FeSe₂ ends, before relaxing and in one cell of its face, in Se₂, Fe₂ at 0.6 Å, Se₂ at 1.2 Å, Se₂ at 2.9 Å", "MgO ends, before relaxing and in one cell of its face, in MgO, MgO at 2.1 Å"], "other_endings": [], "bonding": "shortest distance across 2.98 Å (Mg–Se, the film's atom first); contacts within 1.17 times their covalent radii and 0.7 Å of both atoms' shortest: Mg–Se 5.8 per nm² at 2.98 Å", "structure": {"cell_A": [[5.745, 0.0, 0.0], [0.0, 5.959, 0.0], [0.0, 0.0, 56.0]], "symbols": "Se Se Fe Fe Se Se Se Se Fe Fe Se Se Se Se Fe Fe Se Se Se Se Fe Fe Se Se Se Se Fe Fe Se Se Se Se Fe Fe Se Se Se Se Fe Fe Se Se Se Se Fe Fe Se Se Mg O Mg O Mg O Mg O Mg O Mg O Mg O Mg O Mg O Mg O Mg O Mg O Mg O Mg O Mg O Mg O Mg O Mg O Mg O Mg O Mg O Mg O Mg O Mg O Mg O Mg O Mg O Mg O Mg O Mg O Mg O Mg O Mg O Mg O Mg O Mg O", "substrate_atoms": 48, "positions_from_the_learned_potential_A": [[2.11, 2.13, 7.58], [0.75, 5.12, 7.58], [0.08, 2.99, 8.3], [2.79, 0.01, 8.3], [3.63, 3.77, 8.68], [4.98, 0.79, 8.68], [2.11, 0.09, 10.43], [0.76, 3.07, 10.43], [0.0, 0.93, 10.99], [2.87, 3.91, 10.99], [3.63, 1.74, 11.6], [4.99, 4.72, 11.6], [2.12, 3.93, 13.24], [0.75, 0.95, 13.24], [0.0, 4.74, 13.85], [2.87, 1.76, 13.85], [3.62, 5.56, 14.46], [4.99, 2.58, 14.46], [2.12, 1.79, 16.1], [0.75, 4.77, 16.1], [0.0, 2.6, 16.71], [2.87, 5.58, 16.71], [3.62, 3.42, 17.32], [4.99, 0.44, 17.32], [2.12, 5.61, 18.96], [0.75, 2.63, 18.96], [0.0, 0.46, 19.57], [2.87, 3.44, 19.57], [3.62, 1.28, 20.18], [4.99, 4.26, 20.18], [2.12, 3.47, 21.81], [0.75, 0.49, 21.81], [0.0, 4.28, 22.42], [2.87, 1.3, 22.42], [3.62, 5.1, 23.04], [4.99, 2.12, 23.04], [2.12, 1.32, 24.67], [0.76, 4.3, 24.67], [5.74, 2.14, 25.29], [2.88, 5.12, 25.29], [3.63, 2.97, 25.85], [4.99, 5.95, 25.85], [2.11, 5.23, 27.59], [0.77, 2.26, 27.59], [5.68, 0.07, 27.97], [2.95, 3.05, 27.97], [3.63, 0.92, 28.68], [5.0, 3.9, 28.68], [2.88, 0.79, 48.41], [4.32, 5.26, 48.42], [4.32, 5.26, 46.31], [2.88, 0.79, 46.29], [0.01, 3.77, 44.2], [4.32, 5.26, 44.18], [4.32, 5.26, 42.09], [0.01, 0.79, 42.09], [2.88, 0.79, 39.98], [4.32, 5.26, 39.98], [4.32, 5.26, 37.87], [2.88, 3.77, 37.87], [2.88, 0.79, 35.74], [4.32, 5.26, 35.79], [4.32, 5.26, 33.64], [2.88, 0.79, 33.69], [2.89, 0.79, 31.46], [4.31, 5.25, 31.6], [0.01, 0.79, 48.41], [1.44, 5.26, 48.42], [1.44, 5.26, 46.31], [0.01, 0.79, 46.29], [2.88, 3.77, 44.2], [1.45, 5.26, 44.18], [1.45, 5.26, 42.09], [2.88, 0.79, 42.09], [0.01, 0.79, 39.98], [1.45, 5.26, 39.98], [1.45, 5.26, 37.87], [0.01, 3.77, 37.87], [0.01, 0.79, 35.75], [1.45, 5.26, 35.79], [1.44, 5.26, 33.63], [0.01, 0.79, 33.69], [0.0, 0.79, 31.56], [1.44, 5.26, 31.54], [2.88, 3.77, 48.41], [4.32, 2.28, 48.42], [4.32, 2.28, 46.31], [2.88, 3.77, 46.29], [0.01, 0.79, 44.2], [4.32, 2.28, 44.18], [4.32, 2.28, 42.09], [0.01, 3.77, 42.09], [2.88, 3.77, 39.98], [4.32, 2.28, 39.98], [4.32, 2.28, 37.87], [2.88, 0.79, 37.87], [2.88, 3.77, 35.75], [4.32, 2.28, 35.79], [4.32, 2.28, 33.64], [2.88, 3.77, 33.69], [2.89, 3.77, 31.56], [4.32, 2.27, 31.6], [0.01, 3.77, 48.41], [1.44, 2.28, 48.42], [1.44, 2.28, 46.31], [0.01, 3.77, 46.29], [2.88, 0.79, 44.2], [1.45, 2.28, 44.18], [1.45, 2.28, 42.09], [2.88, 3.77, 42.09], [0.01, 3.77, 39.98], [1.45, 2.28, 39.98], [1.45, 2.28, 37.87], [0.01, 0.79, 37.87], [0.01, 3.77, 35.74], [1.45, 2.28, 35.79], [1.45, 2.28, 33.63], [0.01, 3.77, 33.69], [5.74, 3.77, 31.47], [1.45, 2.28, 31.54]], "relaxed_positions_A": [[2.11, 2.13, 7.58], [0.75, 5.12, 7.58], [0.08, 2.99, 8.3], [2.79, 0.01, 8.3], [3.63, 3.77, 8.68], [4.98, 0.79, 8.68], [2.11, 0.09, 10.43], [0.76, 3.07, 10.43], [0.0, 0.93, 10.99], [2.87, 3.91, 10.99], [3.63, 1.74, 11.6], [4.99, 4.72, 11.6], [2.12, 3.93, 13.24], [0.75, 0.95, 13.24], [0.0, 4.74, 13.85], [2.87, 1.76, 13.85], [3.62, 5.56, 14.46], [4.99, 2.58, 14.46], [2.12, 1.79, 16.1], [0.75, 4.77, 16.1], [0.0, 2.6, 16.71], [2.87, 5.58, 16.71], [3.62, 3.42, 17.32], [4.99, 0.44, 17.32], [2.12, 5.61, 18.96], [0.75, 2.63, 18.96], [0.0, 0.46, 19.57], [2.87, 3.44, 19.57], [3.62, 1.28, 20.18], [4.99, 4.26, 20.18], [2.12, 3.47, 21.81], [0.75, 0.49, 21.81], [0.0, 4.28, 22.42], [2.87, 1.3, 22.42], [3.62, 5.1, 23.04], [4.99, 2.12, 23.04], [2.11, 1.32, 24.67], [0.76, 4.3, 24.67], [5.74, 2.13, 25.28], [2.88, 5.11, 25.28], [3.64, 2.98, 25.86], [4.98, 5.96, 25.86], [2.1, 5.22, 27.59], [0.77, 2.24, 27.59], [5.68, 0.04, 27.98], [2.94, 3.02, 27.98], [3.64, 0.94, 28.67], [4.98, 3.92, 28.67], [2.88, 0.82, 48.45], [4.31, 5.29, 48.47], [4.31, 5.29, 46.35], [2.88, 0.82, 46.33], [0.01, 3.8, 44.25], [4.31, 5.29, 44.23], [4.32, 5.29, 42.13], [0.01, 0.82, 42.13], [2.88, 0.82, 40.02], [4.32, 5.29, 40.02], [4.32, 5.29, 37.91], [2.88, 3.8, 37.91], [2.88, 0.82, 35.8], [4.32, 5.29, 35.8], [4.32, 5.29, 33.68], [2.88, 0.82, 33.69], [2.88, 0.83, 31.55], [4.31, 5.29, 31.58], [0.0, 0.82, 48.45], [1.44, 5.29, 48.47], [1.44, 5.29, 46.35], [0.0, 0.82, 46.33], [2.88, 3.8, 44.25], [1.44, 5.29, 44.23], [1.44, 5.29, 42.13], [2.88, 0.82, 42.13], [0.01, 0.82, 40.02], [1.44, 5.29, 40.02], [1.44, 5.29, 37.91], [0.01, 3.8, 37.91], [0.01, 0.82, 35.8], [1.44, 5.29, 35.8], [1.44, 5.3, 33.68], [0.01, 0.83, 33.69], [0.01, 0.83, 31.61], [1.44, 5.3, 31.53], [2.88, 3.8, 48.45], [4.31, 2.31, 48.47], [4.31, 2.31, 46.35], [2.88, 3.8, 46.33], [0.01, 0.82, 44.25], [4.31, 2.31, 44.23], [4.32, 2.31, 42.13], [0.01, 3.8, 42.13], [2.88, 3.8, 40.02], [4.32, 2.31, 40.02], [4.32, 2.31, 37.91], [2.88, 0.82, 37.91], [2.88, 3.8, 35.8], [4.32, 2.31, 35.8], [4.32, 2.31, 33.68], [2.88, 3.81, 33.69], [2.88, 3.81, 31.61], [4.32, 2.32, 31.58], [0.0, 3.8, 48.45], [1.44, 2.31, 48.47], [1.44, 2.31, 46.35], [0.0, 3.8, 46.33], [2.88, 0.82, 44.25], [1.44, 2.31, 44.23], [1.44, 2.31, 42.13], [2.88, 3.8, 42.13], [0.01, 3.8, 40.02], [1.44, 2.31, 40.02], [1.44, 2.31, 37.91], [0.01, 0.82, 37.91], [0.01, 3.8, 35.8], [1.44, 2.31, 35.8], [1.44, 2.32, 33.68], [0.01, 3.8, 33.69], [5.75, 3.81, 31.56], [1.45, 2.32, 31.53]], "largest_force_eV_per_A": 0.008}, "notes_on_the_results": {"warnings": ["The comparison with measurements had no search of the whole zone, and took every spin–orbit shift from r²SCAN, so it doesn't test how the edges of FeSe₂ are found here."]}, "run_times": ["structure search with the learned potential PET-MAD and D3 (120 atoms): 138 s on 16 vCPUs (AMD EPYC).", "r²SCAN+rVV10 potentials and edges of a bulk crystal in our DFT code, 2 runs (2 to 6 atoms): 6 s each on 16 vCPUs (AMD EPYC, Intel Xeon).", "HSE06 band edges of a bulk crystal in our DFT code, 2 runs (2 to 6 atoms): 4 to 12 s each on 16 vCPUs (AMD EPYC).", "r²SCAN+rVV10 relaxation of a slab in our DFT code, 3 runs (48 to 120 atoms): 54 to 1,312 s each on 16 vCPUs (AMD EPYC, Intel Xeon).", "r²SCAN+rVV10 single point of a slab in our DFT code, 3 runs (48 to 120 atoms): 17 to 161 s each on 16 vCPUs (AMD EPYC).", "HSE06 band edges of FeSe₂, at listed points and over the zone, in our DFT code (6 atoms): 11 s on 16 vCPUs (AMD EPYC).", "HSE06 band edges of MgO, at listed points and over the zone, in our DFT code (2 atoms): 10 s on 16 vCPUs (Intel Xeon)."]}